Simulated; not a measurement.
{"title": "Ordered monolayers of R–Si(OH)₃ (R = 1H,1H,2H,2H-perfluorohexyl) on 4H-SiC(0001), with one OH on each top Si atom", "method": "Plane-wave PAW DFT in VASP 6.6.1, at 0 K with no vibrations. rev-vdW-DF2 relaxed the structures, and r²SCAN+rVV10, optB88-vdW and BEEF-vdW are single points on those. The three vdW-DFs use VASP's recommended PAW datasets at 500 eV, and r²SCAN+rVV10 harder ones at 600 eV. The single points have real-space projectors, a dipole correction and on a metal a finer mesh of k-points than the relaxations. Smearing is Gaussian, of 0.15 eV on a metal and otherwise 0.03, and energies are extrapolated to none. At each density, rigid molecules with extended chains were packed from random starts, the learned potential PET-MAD-S with D3 relaxed and varied the best of those, and DFT relaxed the lowest few. The free molecule is the lowest of up to four conformers, with its chain extended.", "known_errors": "This kind of calculation missed our marks against measured monolayers, each of which was compared at its measured density, or else at the one with the lowest energy per molecule. For 33 layers the change of work function was off by 0.5 to 0.6 eV (69 to 87%, by the functional), mostly too negative, which is about as poor as guessing one value. Only 8 of those were measured from a clean face, and there rev-vdW-DF2 was off by 0.4 eV (56%). The tilts of 22 were off by 23° (109%), mostly too large. The thicknesses of 13 were off by 18%, and the densities of 18 by 19%, both mostly too small. The energies are unchecked. A second, harder search of 55 random layers found a packing over 0.1 eV lower for 3 of them, by up to 0.3 eV (16%). It moved their changes of work function, which depend strongly on the packing, by about 0.14 eV (12%) on average, and by up to 1.6 eV. Finer k-points moved 16 layers' energies by at most 0.02 eV (0.3% on average). The layer is a perfect crystal with at most three molecules in its cell, on a flat face. So small a cell can space the heads unevenly, which overstates a layer's crowding. A real layer has disordered chains, domains and pinholes, and may rebuild the face, as thiolates do on Cu, Ag and Au by binding adatoms. The search started from the stated form of the head, with acidic protons free to move, so another form may be lower. No barrier to forming the layer, or to its falling apart, was calculated. The energies leave out the entropy that a gas loses on binding, and any solvent, so they don't by themselves say which density forms. Its silanols aren't condensed with each other, as a real silane layer's partly are.", "face": {"name": "4H-SiC(0001), with one OH on each top Si atom", "made": "The slab was cut from the bulk crystal, with 4 bilayers and an H-capped back. The lowest bilayer and its H are held. The best arrangements from annealing with the learned potential PET-MAD-S were at most 0.01 eV lower in DFT. It keeps the lattice constants of r²SCAN+rVV10, and was relaxed again in each layer's own cell.", "reference": "In some cells the clean face takes another form, which in rev-vdW-DF2 lowers its energy by 0.17 eV per nm², and changes its work function by +0.25 eV. The energies and changes of work function all count from that form, whose gain per area and vacuum level are from runs in one such cell.", "caveat": "The full, ordered layer is an idealised ending. It ends on a hexagonally stacked bilayer, which is one of this polytype's two sorts of terrace."}, "molecule": {"formula": "C₆H₇F₉O₃Si", "smiles": "O[Si](O)(O)CCC(F)(F)C(F)(F)C(F)(F)C(F)(F)F", "R": "1H,1H,2H,2H-perfluorohexyl"}, "equation": "O–H* + R–Si(OH)₃ → O–Si(OH)₂R* + H₂O", "notation": "* marks what is on the face, and a negative energy is downhill from the clean face and the gas. A tilt is from the face's normal, and the thickness runs from the clean face's highest atom to each molecule's highest, both other than H, and is averaged over the cell's molecules. The change of work function is that of the vacuum level over the face, against that under the slab. It leaves out band bending.", "layers": [{"molecules_per_nm²": 3.49, "area_per_molecule_Å²": 28.7, "molecules_in_the_cell": 2, "k_points": "2×3", "energy_of_the_equation_per_molecule_eV": {"rev-vdW-DF2": -0.93, "r²SCAN+rVV10": -1.05, "optB88-vdW": -1.3, "BEEF-vdW": -0.59}, "energy_per_area_in_rev-vdW-DF2_eV_per_nm²": -3.2, "change_of_work_function_eV": {"rev-vdW-DF2": 1.13, "r²SCAN+rVV10": 1.16, "optB88-vdW": 1.13, "BEEF-vdW": 1.14}, "tilt_of_each_tail_degrees": [35, 18], "thickness_Å": 9.4, "gauche_bonds_within_the_cell's_tails": 0, "each_molecule's_bonds_to_the_face_Å": ["Si–O 1.64", "Si–O 1.64"], "packings_relaxed_with_the_potential": 80, "DFT's_other_packings_above_it_eV_per_molecule": [0.05, 0.08]}, {"molecules_per_nm²": 3.05, "area_per_molecule_Å²": 32.8, "molecules_in_the_cell": 1, "k_points": "3×3", "energy_of_the_equation_per_molecule_eV": {"rev-vdW-DF2": -0.98, "r²SCAN+rVV10": -1.07, "optB88-vdW": -1.33, "BEEF-vdW": -0.67}, "energy_per_area_in_rev-vdW-DF2_eV_per_nm²": -3.0, "change_of_work_function_eV": {"rev-vdW-DF2": 0.09, "r²SCAN+rVV10": 0.12, "optB88-vdW": 0.09, "BEEF-vdW": 0.11}, "tilt_of_each_tail_degrees": [34], "thickness_Å": 8.9, "gauche_bonds_within_the_cell's_tails": 0, "each_molecule's_bonds_to_the_face_Å": ["Si–O 1.62"], "packings_relaxed_with_the_potential": 80, "DFT's_other_packings_above_it_eV_per_molecule": [0.01, 0.02]}, {"molecules_per_nm²": 2.44, "area_per_molecule_Å²": 40.9, "molecules_in_the_cell": 1, "k_points": "2×3", "energy_of_the_equation_per_molecule_eV": {"rev-vdW-DF2": -0.95, "r²SCAN+rVV10": -1.06, "optB88-vdW": -1.32, "BEEF-vdW": -0.65}, "energy_per_area_in_rev-vdW-DF2_eV_per_nm²": -2.3, "change_of_work_function_eV": {"rev-vdW-DF2": 1.41, "r²SCAN+rVV10": 1.45, "optB88-vdW": 1.41, "BEEF-vdW": 1.4}, "tilt_of_each_tail_degrees": [56], "thickness_Å": 7.4, "gauche_bonds_within_the_cell's_tails": 0, "each_molecule's_bonds_to_the_face_Å": ["Si–O 1.66"], "packings_relaxed_with_the_potential": 78, "DFT's_other_packings_above_it_eV_per_molecule": [0.0, 0.0]}], "between_the_densities": {"molecules_per_nm²_with_the_lowest_energy_per_molecule": {"rev-vdW-DF2": 3.05, "r²SCAN+rVV10": 3.05, "optB88-vdW": 3.05, "BEEF-vdW": 3.05}, "one_density_is_within_0.05_eV_of_the_lowest_in_every_method": true, "energy_of_each_added_molecule_eV": {"from 2.44 to 3.05 per nm²": {"rev-vdW-DF2": -1.1, "r²SCAN+rVV10": -1.1, "optB88-vdW": -1.4, "BEEF-vdW": -0.7}, "from 3.05 to 3.49 per nm²": {"rev-vdW-DF2": -0.6, "r²SCAN+rVV10": -0.9, "optB88-vdW": -1.1, "BEEF-vdW": -0.1}}, "note": "An added molecule's energy is a small difference between two layers, which magnifies their errors several times."}, "structure_of_one_layer": {"molecules_per_nm²": 3.05, "cell_Å": [[-5.326, -3.075, 0.0], [2.663, -4.612, 0.0], [0.0, 0.0, 42.0]], "atoms_Å": ["C -2.66 -4.61 2.10 held", "H -2.66 -4.61 1.00 held", "Si -1.78 -3.08 2.73 held", "C -1.77 -3.08 4.62", "Si -2.66 -4.61 5.26", "C -2.67 -4.61 7.15", "Si -0.89 -4.62 7.78", "C -0.88 -4.62 9.66", "Si -2.64 -4.61 10.30", "O -2.42 -4.58 11.95", "H -3.15 -4.57 12.62", "C 0.00 -3.08 2.10 held", "H 0.00 -3.07 1.00 held", "Si 0.89 -1.54 2.73 held", "C 0.89 -1.54 4.63", "Si 0.00 -3.07 5.26", "C 0.00 -3.07 7.15", "Si 1.77 -3.07 7.80", "C -3.55 -6.15 9.72", "Si -0.01 -3.09 10.29", "O -0.07 -3.21 11.96", "H -0.95 -3.61 12.23", "C -2.66 -1.54 2.10 held", "H -2.66 -1.54 1.00 held", "Si 0.89 -4.61 2.73 held", "C 0.89 -4.61 4.63", "Si -2.66 -1.54 5.26", "C -2.66 -1.54 7.15", "Si -0.89 -1.54 7.79", "C -0.88 -1.53 9.69", "Si -2.66 -1.55 10.31", "O -2.69 -1.70 11.95", "H 0.36 -5.65 12.57", "C 0.00 -0.00 2.10 held", "H 0.00 0.00 1.00 held", "Si -1.78 -6.15 2.73 held", "C -1.77 -6.15 4.62", "Si -0.00 0.00 5.26", "C -0.00 0.00 7.15", "Si -3.55 -3.08 7.79", "C -3.55 -3.08 9.69", "Si -5.32 -3.08 10.32", "O -5.34 -3.07 11.96", "Si 2.78 -4.84 13.57", "O 1.19 -4.96 14.04", "O 3.60 -6.26 13.82", "C 3.68 -3.51 14.51", "C 3.09 -3.12 15.87", "C 3.90 -2.00 16.49", "F 5.24 -2.39 16.61", "F 3.91 -0.88 15.68", "C 3.43 -1.55 17.90", "F 2.20 -0.95 17.75", "F 3.27 -2.66 18.68", "C 4.37 -0.56 18.66", "F 5.58 -1.15 18.88", "F 4.56 0.56 17.89", "C 3.86 -0.08 20.06", "F 4.76 0.81 20.55", "F 3.77 -1.12 20.92", "F 2.66 0.53 19.97", "H 0.96 -5.21 14.96", "H 3.21 -7.00 13.26", "H 3.73 -2.63 13.85", "H 4.72 -3.88 14.63", "H 3.08 -3.96 16.58", "H 2.05 -2.75 15.75"]}, "run_times": ["rev-vdW-DF2 relaxation of a molecule in VASP, with the learned potential PET-MAD-S choosing the steps, 3 runs (26 atoms): 487 to 649 s each on 32 vCPUs (AMD EPYC, Intel Xeon).", "single points of a molecule in VASP, in rev-vdW-DF2, optB88-vdW, BEEF-vdW (26 atoms): 367 s on 32 vCPUs (Intel Xeon).", "single points of a molecule in VASP, in r²SCAN+rVV10 (26 atoms): 333 s on 32 vCPUs (AMD EPYC).", "rev-vdW-DF2 relaxation of a molecule in VASP, with the learned potential PET-MAD-S choosing the steps (3 atoms): 206 s on 8 vCPUs (AMD EPYC).", "single points of a molecule in VASP, in rev-vdW-DF2, optB88-vdW, BEEF-vdW (3 atoms): 410 s on 8 vCPUs (AMD EPYC).", "single points of a molecule in VASP, in r²SCAN+rVV10 (3 atoms): 295 s on 8 vCPUs (AMD EPYC).", "search over packings with the learned potential PET-MAD-S and D3 (123 atoms): 1,173 s on 32 vCPUs (AMD EPYC).", "rev-vdW-DF2 relaxation in VASP, with the learned potential PET-MAD-S choosing the steps, 13 runs (55 to 123 atoms): 220 to 1,033 s each on 32 vCPUs (AMD EPYC, Intel Xeon).", "single points in VASP, in rev-vdW-DF2, optB88-vdW, BEEF-vdW, 5 runs (55 to 123 atoms): 219 to 557 s each on 32 vCPUs (AMD EPYC, Intel Xeon).", "single points in VASP, in r²SCAN+rVV10, 6 runs (44 to 123 atoms): 235 to 892 s each on 32 vCPUs (AMD EPYC, Intel Xeon).", "single points in VASP, in rev-vdW-DF2, with spin, 3 runs (67 to 123 atoms): 228 to 573 s each on 32 vCPUs (AMD EPYC, Intel Xeon).", "search over packings with the learned potential PET-MAD-S and D3, 2 runs (67 to 78 atoms): 444 to 602 s each on 16 vCPUs (AMD EPYC).", "rev-vdW-DF2 relaxation in VASP, with the learned potential PET-MAD-S choosing the steps, 3 runs (44 atoms): 283 to 631 s each on 16 vCPUs (AMD EPYC).", "single points in VASP, in rev-vdW-DF2, optB88-vdW, BEEF-vdW (44 atoms): 459 s on 16 vCPUs (AMD EPYC)."]}